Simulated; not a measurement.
{"material": "F-43m ScPdSb(110) on I-42d ZnSnSb₂(110)", "family": "junctions of semiconductors and insulators", "design": {"substrate": "ZnSnSb2", "film": "ScPdSb", "fit": 1}, "method": "One abrupt interface between two stoichiometric slabs in vacuum, at 0 K, with the film strained to the substrate. Indices are on the axes of each space group's standard setting. Each crystal was relaxed beforehand in r²SCAN+rVV10 in VASP. The learned potential PET-MAD ranked its faces and endings, and with D3 chose the arrangement, and but for magnetic metals and some other magnets set the film's thinning and inner displacements and each slab's far face, which DFT holds as they are. r²SCAN+rVV10 in our DFT code (PAW, 480 eV, dipole correction) relaxed up to 6 Å on each side of the interface, and the same atoms of each slab alone, for up to three pairs of endings. The values are those of the pair with the highest work of separation less the cost of its two cuts, which is the potential's less what the bare slabs gain in DFT. Band edges are those of the unstrained bulk crystals in HSE06, plus any spin–orbit shift from r²SCAN in VASP, lined up by the atoms' potentials in each slab's middle, and followed to the interface along any field there.", "check_against_measurements": {"summary": "The valence offsets were compared with published measurements on 103 pairs, whatever face was measured, and the conduction offsets on 40, many of them derived from measured gaps. They were 0.91 and 0.93 eV off (root mean square). Half of the valence offsets were within 0.38 eV, but 19 missed by over 1 eV, and the worst by 3.9 eV. Sorted afterwards, those with a face that is said to be made neutral by a partly filled plane, or with a warning of a field, did no better than predicting no change, and those with a gap of over 6 eV were about 1.2 eV off. The work and the dipole are unchecked. About a fifth of the library was added after this comparison: most of its magnets, ordered alloys and semimetals, every crystal of over 24 atoms, and those with Pr, Nd or a noble gas.", "properties": {"valence offset": {"bar": "missed, with a mean error in a change of 0.92 eV, against a bar of 0.35 and 1.76 for predicting no change", "least_change_taken_as_resolved": "0.95 eV"}, "conduction offset": {"bar": "missed, with a mean error in a change of 0.70 eV, against a bar of 0.35 and 1.42 for predicting no change", "least_change_taken_as_resolved": "0.95 eV"}}}, "known_limit": "Our DFT code often warns that a k-mesh, which is shifted off Γ, lacks the crystal's symmetry. For 107 bulk crystals with that warning, the HSE06 gaps were within 0.1 eV of VASP's. Its effect on the slabs is untested.", "warnings": ["Nothing tests how far the two crystals would react in time, or whether this interface could be grown. Other faces, endings or oxygen contents can give very different values."], "caution": "Some of these results are doubtful; see the notes after them.", "substrate": {"formula": "ZnSnSb2", "space_group": "I-42d", "lattice_lengths_A": [6.287, 6.287, 12.616], "face": "(110)", "cells_in_the_ending": 1, "outer_planes_before_relaxing": "ZnSnSb₂, ZnSnSb₂ at 2.3 Å", "on_the_relaxed_bare_face": "each element's outermost atom lies at a depth of 0.0 Å for Sb, 0.8 Å for Sn and 0.8 Å for Zn", "hse06_gap_eV": 0.36, "r2scan_rvv10_gap_without_spin_orbit_coupling_eV": 0.23, "spin_orbit_coupling_included": true, "bare_ionisation_energy_eV": 4.61, "bare_electron_affinity_eV": 4.25}, "film": {"formula": "ScPdSb", "space_group": "F-43m", "lattice_lengths_A": [6.328, 6.328, 6.328], "face": "(110)", "cells_in_the_ending": 1, "outer_planes_before_relaxing": "ScPdSb, ScPdSb at 2.2 Å", "on_the_relaxed_bare_face": "each element's outermost atom lies at a depth of 0.0 Å for Sb, 0.3 Å for Sc and 0.3 Å for Pd", "note": "The lattice lengths are the unstrained crystal's, and the bare levels the strained film's.", "hse06_gap_eV": 0.4, "r2scan_rvv10_gap_without_spin_orbit_coupling_eV": 0.33, "spin_orbit_coupling_included": true, "bare_ionisation_energy_eV": 3.98, "bare_electron_affinity_eV": 3.58}, "fit": "2 cells of ScPdSb(110) on 1 of ZnSnSb₂(110), with [1-12] along [1-11], in 56.1 Å² and 100 atoms; the film is strained by −0.3% and −0.6% in the plane and +0.4% along its normal", "values": {"valence_offset_eV": 0.45, "conduction_offset_eV": 0.49, "work_of_separation_J_per_m2": 1.84, "shortest_distance_across_A": 2.68, "interface_dipole_eV": -0.18, "alignment": "a broken gap (type III), with the lower conduction edge in ZnSnSb₂ and the higher valence edge in ScPdSb"}, "standard_errors": {"valence_offset_eV": 0.2, "conduction_offset_eV": 0.2, "interface_dipole_eV": 0.2}, "definitions": {"valence_offset_eV": "The film's valence edge less the substrate's.", "conduction_offset_eV": "The film's conduction edge less the substrate's.", "work_of_separation_J_per_m2": "The energy to part the interface into two relaxed slabs, with the film still strained.", "shortest_distance_across_A": "The shortest distance between an atom of the substrate and one of the film.", "interface_dipole_eV": "How far joining raises the film's levels against the substrate's, from where a common vacuum level puts them.", "standard_errors": "Rough allowances for tied endings, a field in a slab, charge in r²SCAN's bands or a semimetal's gap on the k-mesh. They aren't statistical, and leave out the method's own error."}, "search": ["the learned potential PET-MAD, with D3's dispersion, relaxed 32 placings, and has a work of separation of 1.85 J/m² for this one", "ZnSnSb₂ ends, before relaxing and in one cell of its face, in ZnSnSb₂, ZnSnSb₂ at 2.3 Å", "ScPdSb ends, before relaxing and in one cell of its face, in ScPdSb, ScPdSb at 2.2 Å"], "other_endings": [], "bonding": "shortest distance across 2.68 Å (Sb–Zn, the film's atom first); contacts within 1.17 times their covalent radii and 0.7 Å of both atoms' shortest: Sb–Zn 1.8 per nm² at 2.68 Å, Pd–Sb 3.6 per nm² at 2.71–2.72 Å, Sc–Zn 1.8 per nm² at 2.83 Å, Sb–Sn 1.8 per nm² at 2.83 Å, Sc–Sn 1.8 per nm² at 3.03 Å, Sc–Sb 7.1 per nm² at 3.07–3.23 Å", "structure": {"cell_A": [[7.717, 0.0, 0.0], [-2.595, 7.268, 0.0], [0.0, 0.0, 56.0]], "symbols": "Sb Zn Sn Sb Sb Zn Sn Sb Sb Zn Sn Sb Sb Zn Sn Sb Sb Zn Sn Sb Sb Zn Sn Sb Sb Zn Sn Sb Sb Zn Sn Sb Sb Zn Sn Sb Sb Zn Sn Sb Sc Pd Sb Sc Pd Sb Sc Pd Sb Sc Pd Sb Sc Pd Sb Sc Pd Sb Sc Pd Sb Sc Pd Sb Sc Pd Sb Sc Pd Sb Sc Pd Sb Sc Pd Sb Sc Pd Sb Sc Pd Sb Sc Pd Sb Sc Pd Sb Sc Pd Sb Sc Pd Sb Sc Pd Sb Sc Pd Sb", "substrate_atoms": 40, "positions_from_the_learned_potential_A": [[3.66, 2.76, 6.62], [3.43, 0.21, 7.38], [6.1, 3.93, 7.38], [-1.46, 6.55, 6.58], [2.65, 6.46, 8.97], [-2.51, 7.2, 8.93], [2.55, 3.64, 9.06], [-0.06, 2.57, 9.23], [-1.38, 6.27, 11.16], [-1.3, 3.63, 11.3], [3.86, 0.0, 11.3], [3.92, 2.82, 11.42], [0.06, 2.82, 13.4], [2.56, 3.63, 13.52], [0.0, 0.0, 13.52], [2.48, 6.26, 13.64], [3.78, 2.63, 15.62], [1.26, 7.27, 15.74], [-1.3, 3.63, 15.74], [-1.24, 6.46, 15.86], [2.62, 6.46, 17.85], [0.0, 0.0, 17.96], [2.56, 3.63, 17.96], [-0.08, 2.63, 18.08], [-1.37, 6.26, 20.07], [-1.3, 3.63, 20.19], [3.86, 0.0, 20.19], [3.92, 2.82, 20.31], [0.06, 2.82, 22.28], [2.54, 3.65, 22.37], [5.12, 7.27, 22.4], [2.49, 6.26, 22.53], [3.81, 2.58, 24.42], [1.28, 7.22, 24.65], [6.41, 3.64, 24.6], [-1.24, 6.46, 24.74], [2.45, 6.52, 26.88], [5.08, 7.17, 26.81], [2.65, 3.64, 26.72], [-0.09, 2.65, 26.94], [2.42, 0.99, 49.14], [2.39, 3.73, 49.15], [-0.21, 2.84, 49.42], [1.15, 4.6, 47.05], [3.74, 0.05, 46.99], [3.74, 2.77, 47.02], [2.45, 0.95, 44.78], [2.44, 3.68, 44.78], [-0.13, 2.78, 44.78], [1.16, 4.59, 42.53], [3.74, 0.05, 42.53], [3.73, 2.78, 42.53], [2.45, 0.95, 40.28], [2.44, 3.68, 40.29], [-0.13, 2.78, 40.28], [1.16, 4.59, 38.04], [3.74, 0.05, 38.04], [3.73, 2.78, 38.04], [2.45, 0.95, 35.79], [2.44, 3.68, 35.79], [-0.13, 2.78, 35.79], [1.16, 4.59, 33.56], [3.74, 0.05, 33.57], [3.73, 2.78, 33.55], [2.44, 0.94, 31.31], [2.45, 3.68, 31.32], [-0.13, 2.78, 31.33], [1.13, 4.63, 29.14], [3.74, 0.04, 29.12], [3.81, 2.73, 29.16], [4.98, 4.62, 49.14], [7.54, 0.09, 49.15], [2.35, 6.47, 49.42], [6.31, 0.96, 47.05], [6.3, 3.68, 46.99], [-1.42, 6.41, 47.02], [5.01, 4.59, 44.78], [7.6, 0.05, 44.78], [2.43, 6.41, 44.78], [6.31, 0.95, 42.53], [6.3, 3.68, 42.53], [-1.43, 6.41, 42.53], [5.01, 4.59, 40.28], [7.6, 0.05, 40.29], [2.43, 6.41, 40.28], [6.31, 0.95, 38.04], [6.3, 3.68, 38.04], [-1.43, 6.41, 38.04], [5.01, 4.59, 35.79], [7.6, 0.05, 35.79], [2.43, 6.41, 35.79], [6.31, 0.96, 33.57], [6.3, 3.68, 33.56], [-1.42, 6.4, 33.57], [5.04, 4.6, 31.3], [7.6, 0.04, 31.36], [2.43, 6.42, 31.34], [6.35, 0.9, 29.12], [6.34, 3.67, 29.08], [-1.43, 6.41, 29.08]], "relaxed_positions_A": [[3.66, 2.76, 6.62], [3.43, 0.21, 7.38], [6.1, 3.93, 7.38], [-1.46, 6.55, 6.58], [2.65, 6.46, 8.97], [-2.51, 7.2, 8.93], [2.55, 3.64, 9.06], [-0.06, 2.57, 9.23], [-1.38, 6.27, 11.16], [-1.3, 3.63, 11.3], [3.86, 0.0, 11.3], [3.92, 2.82, 11.42], [0.06, 2.82, 13.4], [2.56, 3.63, 13.52], [0.0, 0.0, 13.52], [2.48, 6.26, 13.64], [3.78, 2.63, 15.62], [1.26, 7.27, 15.74], [-1.3, 3.63, 15.74], [-1.24, 6.46, 15.86], [2.62, 6.46, 17.85], [0.0, 0.0, 17.96], [2.56, 3.63, 17.96], [-0.08, 2.63, 18.08], [-1.37, 6.26, 20.07], [-1.3, 3.63, 20.19], [3.86, 0.0, 20.19], [3.92, 2.82, 20.31], [0.06, 2.81, 22.27], [2.54, 3.65, 22.37], [5.12, 7.26, 22.4], [2.48, 6.27, 22.52], [3.81, 2.59, 24.41], [1.29, 7.23, 24.65], [6.42, 3.64, 24.6], [-1.24, 6.46, 24.74], [2.44, 6.52, 26.87], [5.08, 7.15, 26.8], [2.66, 3.65, 26.72], [-0.08, 2.66, 26.94], [2.41, 0.99, 49.16], [2.38, 3.73, 49.17], [-0.22, 2.84, 49.44], [1.14, 4.6, 47.07], [3.73, 0.05, 47.0], [3.73, 2.78, 47.04], [2.45, 0.96, 44.79], [2.44, 3.68, 44.8], [-0.13, 2.78, 44.79], [1.15, 4.59, 42.55], [3.74, 0.05, 42.55], [3.72, 2.78, 42.55], [2.45, 0.96, 40.3], [2.44, 3.68, 40.3], [-0.13, 2.78, 40.3], [1.15, 4.59, 38.06], [3.74, 0.05, 38.06], [3.72, 2.78, 38.06], [2.45, 0.96, 35.81], [2.44, 3.68, 35.81], [-0.13, 2.78, 35.81], [1.16, 4.59, 33.57], [3.74, 0.05, 33.58], [3.72, 2.78, 33.56], [2.44, 0.94, 31.32], [2.45, 3.68, 31.32], [-0.13, 2.77, 31.35], [1.13, 4.63, 29.14], [3.77, 0.03, 29.16], [3.8, 2.72, 29.14], [4.97, 4.62, 49.16], [7.54, 0.1, 49.17], [2.34, 6.48, 49.44], [6.3, 0.96, 47.07], [6.3, 3.68, 47.0], [-1.42, 6.41, 47.04], [5.01, 4.59, 44.79], [7.6, 0.05, 44.8], [2.43, 6.41, 44.79], [6.31, 0.96, 42.55], [6.3, 3.68, 42.55], [-1.43, 6.41, 42.55], [5.01, 4.59, 40.3], [7.6, 0.05, 40.3], [2.43, 6.41, 40.3], [6.31, 0.96, 38.06], [6.3, 3.68, 38.06], [-1.43, 6.41, 38.06], [5.01, 4.59, 35.81], [7.6, 0.05, 35.81], [2.43, 6.41, 35.81], [6.31, 0.96, 33.58], [6.3, 3.68, 33.57], [-1.43, 6.41, 33.58], [5.04, 4.6, 31.3], [7.6, 0.04, 31.35], [2.44, 6.41, 31.36], [6.36, 0.89, 29.1], [6.35, 3.64, 29.12], [-1.42, 6.41, 29.07]], "largest_force_eV_per_A": 0.042}, "notes_on_the_results": {"warnings": ["The slab of ZnSnSb₂ carries a field, by which its levels are put 0.18 eV lower at the interface than in its middle. The values are less sure for that.", "r²SCAN all but closes ZnSnSb₂'s gap, so its edges are less sure.", "In r²SCAN's narrower gaps the two crystals' bands overlap, so charge that passes between them may make the offsets too small."]}, "run_times": ["structure search with the learned potential PET-MAD and D3 (100 atoms): 172 s on 16 vCPUs (AMD EPYC).", "r²SCAN+rVV10 potentials and edges of a bulk crystal in our DFT code, 2 runs (3 to 8 atoms): 10 s each on 16 vCPUs (AMD EPYC, Intel Xeon).", "HSE06 band edges of a bulk crystal in our DFT code, 2 runs (3 to 8 atoms): 9 to 34 s each on 16 vCPUs (AMD EPYC, Intel Xeon).", "r²SCAN+rVV10 relaxation of a slab in our DFT code, 3 runs (40 to 100 atoms): 41 to 253 s each on 16 vCPUs (Intel Xeon).", "r²SCAN+rVV10 single point of a slab in our DFT code, 3 runs (40 to 100 atoms): 34 to 451 s each on 16 vCPUs (AMD EPYC, Intel Xeon)."]}